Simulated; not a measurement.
{"formula": "La2CoPtGe4", "space_group": "Amm2", "property": "Bader charges", "method": {"name": "r²SCAN, with Bader's analysis of the density", "program": "our DFT code", "known_error": "In our tests on over 100 crystals, our DFT code's and VASP's mean charges of an element differed by 0.01 e in the median, and by about 0.3 e at most, in perchlorates, where our DFT code's match a calculation with all the electrons."}, "notes": ["Sites are numbered by element in the order of the structure's list, and are given only where an element's atoms differ by 0.05 e or more.", "A Bader charge is not an oxidation state: in a salt it's usually smaller, and in an alloy it also counts how the atoms share the space.", "Our own script averages the atoms' charges, and gives any maximum of the density on a bond between two like atoms of a non-metal or metalloid to those atoms.", "Electrons between the atoms, as in an electride, count as an atom's unless the density has a maximum there.", "The values leave out spin–orbit coupling."], "caution": "The crystal's structure or ground state is in some doubt; see the notes after the results.", "values": {"mean_charges_e": {"La": 1.56, "Co": -0.35, "Pt": -1.27, "Ge": -0.37}, "charges_of_unlike_sites_e": {"La1": 1.59, "La2": 1.52, "Ge1": -0.06, "Ge2": -0.75, "Ge3": -0.61, "Ge4": -0.07}, "mean_basin_volumes_Å3": {"La": 21.8, "Co": 14.6, "Pt": 23.0, "Ge": 20.2}}, "structure": {"cell": {"a": 4.318, "b": 4.365, "c": 17.198}, "sites": [["La", "2a", 0, 0, 0], ["La", "2b", 0.5, 0, 0.2164], ["Co", "2a", 0, 0, 0.7885], ["Pt", "2b", 0.5, 0, 0.428], ["Ge", "2a", 0, 0, 0.352], ["Ge", "2a", 0, 0, 0.6527], ["Ge", "2b", 0.5, 0, 0.5711], ["Ge", "2b", 0.5, 0, 0.8521]], "relaxed_in": "r²SCAN", "starting_structure": "a guess, made by putting other elements into another crystal's structure, and relaxing or resizing it with learned potentials"}, "ground_state": {"method": "r²SCAN", "program": "our DFT code", "energy_above_hull_meV_per_atom": 0, "magnetic_order": "antiferromagnetic"}, "notes_on_the_results": {"notes": ["The remaining notes are on the crystal's structure and ground state.", "Only some starts reach its moments, and DFT often gives such a metal moments that the real one lacks, so this one's may not be real."]}, "run_times": {"this_property": ["Our DFT code, r²SCAN single point with Bader charges (16 atoms, 288 k-points, spin-polarised): 3.2 min on 16 vCPUs (AMD EPYC)."]}}